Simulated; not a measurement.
{"formula": "GdSbAt6", "space_group": "C2", "property": "orbital make-up of the electronic states", "method": {"name": "r²SCAN+rVV10, with Löwdin's projections of the states", "program": "our DFT code", "known_error": "In our tests on 61 crystals, our DFT code and VASP agreed within 0.05 eV on a centre and 1 point on a share nine times in ten, but another choice of orbitals often changes a share by 10 to 60% of itself, and typically moves a centre by 0.1 eV, or by 0.3 for an early metal's d and 0.7 for a metal's p."}, "notes": ["Our DFT code projects the states on free atoms' orbitals, made orthogonal by Löwdin's method, and our own script averages over energy, so counts and shares are approximate.", "A shell's centre is the mean energy of the middle 80% of its filled states, over all its element's atoms, and its marks are the means around their 10% and 90% points. Its count includes its share of the bonds, so a formally empty shell has one too.", "r²SCAN puts Gd's filled 4f states about 3 eV too high, and its empty ones too low.", "Energies are from the valence-band top, and states are counted down to −12 eV, or −17 for Gd 5d, Sb 5s, Sb 5p and At 6p. A shell may have gaps between its marks, so its centre is a mean and needn't be a level. Weight in a distant band can pull a mark far out, and the centre too.", "The shares of the highest filled and the lowest empty state are means over any states that are degenerate with them. Those within 0.3 eV can differ, since a flatter band nearby can outweigh that state.", "The rest of the states lies in shells that aren't named, such as most elements' outer s, or in no orbital, as between the atoms. Most metals' empty p shells aren't projected on, so their neighbours' counts and shares take in part of that weight.", "The d shell of Gd is wide enough to take in part of the neighbours' states, so its weight in the filled states can be too high.", "These states are calculated without spin–orbit coupling, which would split At 6p, Gd 4f and Sb 5p.", "The remaining notes are on the crystal's structure and ground state.", "Nearly all the compounds of At from which the hull is built are copies of like elements' compounds, so a missing competing phase is likelier than usual.", "Spin–orbit coupling, left out unless a result names it, is strong in At. In our r²SCAN tests it raised four astatides' formation energies by 0.2 eV per At atom, lowered KAtF₄'s by as much, and narrowed the astatides' gaps by up to 0.9 eV.", "The gap in r²SCAN+rVV10 is typically 20 to 30% too narrow, by our tests.", "With spin–orbit coupling a gap in r²SCAN+rVV10 is usually too narrow, so it needn't be nearer the real one than the gap without.", "r²SCAN+rVV10 can choose the wrong magnetic order, or give one to a crystal that really has none."], "caution": "The crystal's structure or ground state is in some doubt; see the notes after the results.", "values": {"filled_shells": {"Gd 5d": {"electrons_per_atom": 1.8, "centre_eV": -2.29, "lower_mark_eV": null, "upper_mark_eV": -0.8}, "Gd 4f": {"electrons_per_atom": 7.1, "centre_eV": -5.07, "lower_mark_eV": -5.1, "upper_mark_eV": -5.0}, "Sb 5s": {"electrons_per_atom": 2.0, "centre_eV": -8.31, "lower_mark_eV": -10.2, "upper_mark_eV": -1.1}, "Sb 5p": {"electrons_per_atom": 2.5, "centre_eV": -3.43, "lower_mark_eV": -7.9, "upper_mark_eV": -2.1}, "At 6p": {"electrons_per_atom": 5.2, "centre_eV": -1.61, "lower_mark_eV": -3.4, "upper_mark_eV": -0.5}}, "shares_within_0.3_eV_of_the_valence_band_top_percent": {"At 6p": 86, "Sb 5s": 9, "Gd 5d": 2, "Gd 4f": 1, "the rest": 1}, "shares_within_0.3_eV_of_the_conduction_band_bottom_percent": {"Gd 4f": 93, "Sb 5p": 3, "At 6p": 3, "the rest": 1}, "shares_of_the_highest_filled_state_percent": {"At 6p": 85, "Sb 5s": 11, "Gd 5d": 3}, "shares_of_the_lowest_empty_state_percent": {"Gd 4f": 68, "Sb 5p": 17, "At 6p": 11, "Gd 5d": 1, "the rest": 3}, "other_spins_edge_below_the_valence_band_top_eV": 0.03, "other_spins_edge_above_the_conduction_band_bottom_eV": 0.15, "top_and_bottom_have_opposite_spins": true}, "structure": {"cell": {"a": 7.66, "b": 13.257, "c": 7.553, "beta": 109.57}, "sites": [["Gd", "2a", 0, 0, 0], ["Sb", "2a", 0, 0.666, 0], ["At", "4c", 0.2482, 0.8325, 0.26], ["At", "4c", 0.2469, 0.6667, 0.7454], ["At", "4c", 0.2507, 0.0014, 0.7442]], "relaxed_in": "r²SCAN+rVV10", "starting_structure": "a guess, made by putting other elements into another crystal's structure, with its cell estimated from like compounds, by learned potentials and a fit to DFT's volumes"}, "ground_state": {"method": "r²SCAN+rVV10", "program": "our DFT code", "energy_above_hull_meV_per_atom": 7, "magnetic_order": "ferromagnetic", "kind_of_order_is_decided_in_this_method": false}, "notes_on_the_results": {"notes": ["Part of Gd 5d lies far down, among the s bands, which pull its lower mark down to −10.3 eV, so that isn't given as a value.", "The remaining notes are on the crystal's structure and ground state.", "The magnetic order is undecided, since the lowest states are too close to rank with confidence. The spins lie 7.6 Å or more apart and hardly couple, so they would be paramagnetic at all but the lowest temperatures."]}, "run_times": {"this_property": ["Our DFT code, r²SCAN+rVV10 single point with density of states (8 atoms, 4×4×4 k-mesh, 648-point k-mesh for the density of states, spin-polarised): 5.2 min on 16 vCPUs (Intel Xeon)."]}}